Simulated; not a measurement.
{"property": "segregation of a dopant, solute or vacancy to a planar fault", "host": "Ag", "host_structure": "fcc", "fault": "top of the slip by 1/6[1 1 -2] on (1 1 1)", "guest": "Li on a site of Ag", "series": ["Guests on sites of Ag at the top of the slip by 1/6[1 1 -2] on (1 1 1) in fcc Ag"], "definition": "A segregation energy is that of the cell with the guest at a site, less that with it at the reference, 10.7 Å from the fault's middle. A negative one means that the fault binds the guest. The crystal has slipped by 0.52 of the vector, where its energy is highest, so a negative one lowers the barrier to slip.", "method": "r²SCAN, with plane waves and PAW, in a fixed periodic cell of 108 sites, in which the faults lie 21 Å apart and the guest 10.1 Å from its images. The learned potential PET-MAD, which knows no charge, relaxed 15 starts, with the guest or its neighbours pushed off each site. r²SCAN relaxed every atom, from each ideal site, keeping each start's symmetry, with each atomic plane's centre held sideways. The plane waves faded out smoothly about a cutoff of 420 eV, with Gaussian smearing of 0.2 eV, and energies are taken to zero width. It was relaxed on 4×4×1 k-points, and its energy is on 6×6×2. The DFT code's search for lower electronic states ran on each final structure, on the coarser mesh, and included magnetic ones. PBEsol and RPBE repeated the main sites as single points on r²SCAN's structures, at 330 and 330 eV. The structures were scaled by 0.988 for PBEsol and 1.026 for RPBE, which brings the pure host to that functional's own volume. There is no spin–orbit coupling, and no vibration or temperature. Neighbours are listed out to 3.54 Å, or to 1.22 times the nearest one's distance if that is more.", "known_errors": "These segregation energies haven't been checked against measurements. Wider or longer cells, or denser k-meshes, moved the energies of ten substitutional solutes in nonmagnetic elemental metals by 0.005 eV (5%) on average, and at most by 0.02. Larger cells weren't tried in compounds. A search with three times the starts and no symmetry changed one of 13 cases drawn at random, none of them an interstitial, by over 0.01 eV. That was Ni in TiN, by 0.06, which can leave its site in several directions. A metal's expansion is an estimate, corrected by the finer mesh's stress and a guessed stiffness, and can differ by 0.05 Å from its relaxed structure's.", "segregation_energy_on_the_site_nearest_the_fault's_middle_eV": {"r2SCAN": 0.0, "PBEsol": -0.004, "RPBE": -0.002}, "agreement": "Every method is within 0.01 of zero.", "lowest_site_near_the_fault": {"height_ang": -3.59, "segregation_energy_eV": {"r2SCAN": -0.001, "PBEsol": -0.001, "RPBE": -0.002}}, "sites": [{"height_ang": -1.22, "segregation_energy_eV": {"r2SCAN": 0.0, "PBEsol": -0.004, "RPBE": -0.002}, "r2SCAN": {"without_the_guest": {"neighbours_ang": "2 Ag at 2.839, 9 Ag at 2.904, 1 Ag at 3.479, 1 Ag at 3.527", "bader_charge_e": 0.0}, "neighbours_ang": "2 Ag at 2.810, 5 Ag at 2.885, 4 Ag at 2.887, 1 Ag at 3.465, 1 Ag at 3.514", "move_off_the_site_ang": 0.0, "bader_charge_e": 0.87, "segregation_on_the_coarser_mesh_eV": -0.002}}, {"height_ang": -3.59, "segregation_energy_eV": {"r2SCAN": -0.001, "PBEsol": -0.001, "RPBE": -0.002}, "r2SCAN": {"without_the_guest": {"neighbours_ang": "12 Ag at 2.903", "bader_charge_e": 0.0}, "neighbours_ang": "12 Ag at 2.885", "move_off_the_site_ang": 0.0, "bader_charge_e": 0.87, "segregation_on_the_coarser_mesh_eV": -0.003}}, {"height_ang": -5.96, "segregation_energy_eV": {"r2SCAN": 0.001}, "r2SCAN": {"without_the_guest": {"neighbours_ang": "12 Ag at 2.903", "bader_charge_e": 0.0}, "neighbours_ang": "12 Ag at 2.884", "move_off_the_site_ang": 0.0, "bader_charge_e": 0.87, "segregation_on_the_coarser_mesh_eV": 0.0}}, {"height_ang": -8.33, "segregation_energy_eV": {"r2SCAN": 0.0}, "r2SCAN": {"without_the_guest": {"neighbours_ang": "12 Ag at 2.903", "bader_charge_e": 0.0}, "neighbours_ang": "12 Ag at 2.885", "move_off_the_site_ang": 0.0, "bader_charge_e": 0.87, "segregation_on_the_coarser_mesh_eV": 0.001}}, {"height_ang": -10.7, "role": "the reference", "stands_at_eV": 0.0, "r2SCAN": {"without_the_guest": {"neighbours_ang": "12 Ag at 2.903", "bader_charge_e": 0.0}, "neighbours_ang": "12 Ag at 2.884", "move_off_the_site_ang": 0.0, "bader_charge_e": 0.87}}], "change_in_the_fault's_energy_for_each_percent_of_those_sites_mJ_per_m2": {"about": "It's an estimate for dilute guests spread at random, with no segregation. One part sums the energies on the 6 atomic planes of Ag nearest the fault, and is uncertain by about 0.7, from the reference alone. The other is from the fault's own stress, as each per cent changes the lattice by −0.046%, taken as alike along all axes.", "r2SCAN": -0.4, "its_parts": {"from_the_sites": 0.0, "from_the_lattice": -0.3}}, "relaxation_volume_at_the_reference_from_the_cell's_pressure_r2SCAN_ang3": -2.4, "clean_fault_r2SCAN": {"energy_mJ_per_m2": 103, "expansion_along_the_normal_ang": 0.07, "volume_for_each_site_ang3": 17.36}, "perfect_crystal_r2SCAN": {"space_group": "Fm-3m (225)", "unstrained_cell_to_which_the_indices_refer": {"a_ang": 4.105, "b_ang": 4.105, "c_ang": 4.105, "alpha": 90.0, "beta": 90.0, "gamma": 90.0}, "bulk_modulus_at_fixed_shape_and_sites_GPa": 103}, "structures_r2SCAN": {"about": "The atoms are those nearest the guest, in Å from it, with z along the fault's normal.", "cell_ang": [[8.708, -5.028, 0.0], [0.0, 10.055, 0.0], [0.755, 0.436, 21.407]], "at_a_height_of_-1.22_ang": ["Li 0.000 0.000 0.000", "Ag 0.752 -1.231 2.411", "Ag -0.690 1.267 2.411", "Ag -1.441 -0.832 -2.353", "Ag 1.444 -0.832 -2.356", "Ag -1.442 -2.500 -0.003", "Ag 0.002 1.666 -2.356", "Ag -2.886 0.002 -0.003", "Ag 1.446 -2.498 -0.003", "Ag -1.441 2.501 -0.003", "Ag 1.442 2.502 -0.003", "Ag 2.888 -0.003 -0.003", "Ag -2.140 -1.236 2.429", "Ag 2.200 1.270 2.429", "Ag 2.896 1.672 -2.363", "Ag 0.001 -3.342 -2.365", "Ag -2.894 1.672 -2.365", "Ag -0.692 -3.748 2.431", "Ag -3.592 1.274 2.431", "Ag 3.654 -1.240 2.431", "Ag 0.753 3.784 2.431", "Ag -0.694 -0.401 4.798", "Ag 2.206 -3.753 2.432", "Ag -2.147 3.787 2.432", "Ag 0.001 -1.674 -4.737", "Ag -1.449 0.838 -4.737", "Ag 1.452 0.838 -4.738", "Ag -4.353 -2.513 0.000", "Ag 0.001 -5.026 -0.003", "Ag -4.352 2.514 -0.003"], "at_the_reference": ["Li 0.000 0.000 0.000", "Ag 1.443 0.833 2.354", "Ag -1.443 -0.833 -2.354", "Ag 0.000 -1.666 2.354", "Ag 1.443 -0.833 -2.354", "Ag -1.443 0.833 2.354", "Ag 0.000 1.666 -2.354", "Ag 1.442 2.499 0.000", "Ag 2.885 0.000 0.000", "Ag -1.442 -2.499 0.000", "Ag 1.443 -2.499 0.000", "Ag -2.885 0.000 0.000", "Ag -1.443 2.499 0.000", "Ag 2.896 1.672 -2.362", "Ag -2.896 -1.672 2.362", "Ag 0.000 -3.343 -2.362", "Ag 2.895 -1.672 2.362", "Ag -2.895 1.672 -2.362", "Ag 0.000 3.343 2.362", "Ag 1.450 0.837 -4.736", "Ag -1.450 -0.837 4.736", "Ag 1.450 -0.838 4.735", "Ag 0.000 -1.675 -4.735", "Ag 0.000 1.675 4.735", "Ag -1.450 0.838 -4.735", "Ag 2.903 3.350 2.367", "Ag -4.353 -0.839 -2.367", "Ag 4.353 0.839 2.367", "Ag -2.903 -3.350 -2.367", "Ag 1.450 -4.190 2.367"]}, "run_times": ["r²SCAN relaxation of the perfect crystal, in the DFT code (1 atoms): 11 s on 8 vCPUs (AMD EPYC).", "r²SCAN single points of the perfect crystal, in the DFT code (9 atoms): 43 s on 8 vCPUs (AMD EPYC).", "r²SCAN relaxations and single points along a slip, in the DFT code, 2 runs (9 atoms): 97 to 761 s each on 16 vCPUs (AMD EPYC).", "a search of a guest's sites and forms on the learned potential PET-MAD (108 atoms): 41 s on 16 vCPUs (AMD EPYC).", "r²SCAN runs of the wide cell without a guest, in the DFT code, 2 runs (108 atoms): 103 to 490 s each on 16 vCPUs (AMD EPYC, Intel Xeon).", "r²SCAN relaxation and single point of a guest at one site, in the DFT code, 5 runs (108 atoms): 789 to 2,033 s each on 16 vCPUs (AMD EPYC, AMD EPYC 9755, Intel Xeon).", "PBEsol search for the perfect crystal's volume, in the DFT code (1 atoms): 5 s on 8 vCPUs (AMD EPYC).", "PBEsol single points on r²SCAN's structures, in the DFT code, 3 runs (108 atoms): 203 to 563 s each on 16 vCPUs (AMD EPYC, Intel Xeon, Intel Xeon Platinum 8488C).", "RPBE search for the perfect crystal's volume, in the DFT code (1 atoms): 6 s on 8 vCPUs (AMD EPYC).", "RPBE single points on r²SCAN's structures, in the DFT code, 3 runs (108 atoms): 246 to 894 s each on 16 vCPUs (AMD EPYC, Intel Xeon 6975P-C, Intel Xeon Platinum 8259CL)."]}